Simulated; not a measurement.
{"reaction": "Rh(MeCp)(chd) + Br → Rh(cyclo[C(CH2)CHCHCHCH])(chd) + HBr", "what": "Abstraction in the gas: Br takes H from C.", "abbreviations": {"MeCp": "methylcyclopentadienyl, C6H7", "chd": "1,3-cyclohexadiene, C6H8"}, "about": "One reaction of two uncharged molecules in the gas. The first is a precursor for atomic layer or chemical vapour deposition, a fragment of one or the product of its earlier exchanges, and the other a co-reactant, etchant, by-product or radical that it may meet. Such reactions run where doses overlap, and are only analogues of those on a surface. The reaction was listed by rule, so the same pair may react faster in another way, and its molecules may never have been made. Each is taken as a monomer, though some, such as BH3 and many of Al's, dimerise. Formulas show which atoms are joined, and no multiple bonds.", "method": {"program": "PySCF 2.15.1, in Gaussian basis sets with density fitting. Elements beyond Kr have scalar-relativistic core potentials, and lighter ones no relativity.", "search": "The learned potential OrbMol-v2 searched each molecule's shapes, conformers and spins. It sought the path from random guesses with the bonds half made, and by drawing the free molecules together, and followed each saddle down on both sides. Isomers of one complex are taken to interconvert freely.", "structures": "The lowest few forms of each molecule and the lowest path's saddles were relaxed in ωB97X-D3(BJ), in def2-TZVP with def2-SVP on C and H. So were that path's intermediates, and the reactants' complex and the deepest one where the potential binds them by over 34 kJ/mol, in one whole spin. That functional also gave the harmonic vibrations (by finite differences), the dipoles, the Mayer bond orders and the Hirshfeld charges, whose free atoms are spherical, spin-restricted Hartree–Fock ones.", "energies": "Single points on those structures in def2-TZVPD, with no counterpoise correction. ωB97M-V is the main method, and each molecule has the spin that is lowest in it. Open shells are unrestricted, and so is a singlet saddle, pair's complex or molecule with a partly filled d shell, where ωB97X-D3(BJ) finds that lower. Those states were tested for stability only in that functional, from which the others start. The d⁰ molecules of Cr, Ru and Os were tested too, unless a doubt says otherwise, but are taken as open shells only where all four functionals prefer that by 8 kJ/mol or more, since exact exchange favours it. Other singlet molecules are restricted and untested. r²SCAN has no exact exchange, and usually puts barriers too low. Spin–orbit coupling is left out, but for the levels of free O, OH and halogen atoms, which are from separate first-order PBE0 runs in our DFT code.", "thermal_terms": "Ideal gases at 1 bar, of rigid rotors with unscaled harmonic vibrations, each in one conformer. The entropy of modes under about 100 cm⁻¹ is damped by Grimme's formula. All the methods share these terms.", "rates": "Transition-state theory from the free reactants over each saddle, with Eckart's tunnelling. That is in series with their meeting, as hard spheres 5 Å across, and with the products' parting, by detailed balance with such a meeting (or for a single product, with its falling apart at kT/h). They're forward rates, in the limit of high pressure, with any complex in a steady state. An error of 10 kJ/mol changes one eightfold at 300 °C. The shared entropies' error can be tenfold too, and isn't in the spread."}, "known_errors": ["Against measurements on small molecules, ωB97M-V missed three of our five marks. Its reaction enthalpies are off by 7 kJ/mol on average (8%) in 27 cases with no transition metal, which passed, and by 20 (24%) in 14 with one, which missed. Its 16 rates of abstraction are off threefold on average, which passed. Its 12 other rates are off twentyfold, and their changes between like cases by 106%, which missed. The worst are its only two of transition metals: Ti(NMe2)4 with NH3 is ten million times too slow, for no known reason, and Fe(CO)4 with H2, which changes spin, 20,000 times too fast. Its 20 activation energies are off by 7 kJ/mol (42%), which missed. In that order CCSD(T), which lacks that Ti case, is off by 6%, 16%, elevenfold, eightfold and 21%. Four more cases have no calculated rate. Nearly all the rates are of silanes and germanes, and none is of Mo, W, Ru, Rh or Ir, nor of an exchange between centres, a silylation, an addition to an oxo or a transfer of O.", "In 47 random cases with a rate, most of them small, a separate search from other random starts gave one over ten times higher in 1 (2%), by 300,000 times, and over ten times lower in 2.", "DFT refines only the potential's lowest saddle for a stage, unless that fails. "], "molecules": {"Rh(MeCp)(chd)": {"spin": "singlet", "reacting_bonds": ["C–H 1.10 Å, order 0.96"], "charges_e": ["Rh +0.33", "C -0.11"], "dipole_D": 0.48, "symmetry_number": 1}, "Br": {"spin": "doublet", "dipole_D": 0.0, "symmetry_number": 1}, "Rh(cyclo[C(CH2)CHCHCHCH])(chd)": {"spin": "doublet", "charges_e": ["Rh +0.33"], "dipole_D": 0.51, "symmetry_number": 1}, "HBr": {"spin": "singlet", "reacting_bonds": ["Br–H 1.42 Å, order 0.99"], "charges_e": ["Br -0.10"], "dipole_D": 0.95, "symmetry_number": 1}}, "reaction_enthalpy_at_298_K_kJ_mol": {"ωB97M-V": 25.8, "PW6B95-D3(BJ)": 11.5, "PBE0-D3(BJ)": 10.0, "r²SCAN-D4": -5.2, "range": "31.0 kJ/mol, 236% of their mean size", "signs": "differ"}, "of_which_zero_point_kJ_mol": -20.3, "reaction_entropy_at_298_K_J_mol_K": 25.8, "ωB97M-V_reaction_free_energy_at_1_bar_kJ_mol": {"100 °C": 16.2, "200 °C": 13.4, "300 °C": 10.4, "400 °C": 7.4}, "paths": [{"whole_spin": "doublet", "tries": 224, "path": "The lowest found. A lower one may exist.", "stages": [{"saddle_between": "the reactants' complex and the products' complex, by descents on the potential, whose saddle is like this one", "imaginary_mode_cm-1": "180i", "enthalpy_over_the_free_reactants_at_298_K_kJ_mol": {"ωB97M-V": 3.7, "PW6B95-D3(BJ)": -19.1, "PBE0-D3(BJ)": -27.9, "r²SCAN-D4": -43.4, "range": "47.1 kJ/mol, 200% of their mean size", "signs": "differ"}, "of_which_zero_point_kJ_mol": -16.9, "entropy_at_298_K_J_mol_K": -134.3, "parting": ["C–H 1.61 Å, order 0.28"], "forming": ["Br–H 1.54 Å, order 0.72"], "charge_on_the_first_reactants_atoms_e": 0.21, "spin_on_them": 0.83, "structure_Å": "Rh 0.00 0.00 0.00; C 2.46 0.98 -2.14; H 2.49 0.62 -3.17; H 3.33 1.53 -1.79; H 2.98 -0.41 -1.53; C 1.19 1.29 -1.57; C -0.10 0.87 -2.06; H -0.27 0.29 -2.97; C -1.12 1.45 -1.24; H -2.19 1.37 -1.40; C -0.48 2.15 -0.18; H -0.97 2.71 0.61; C 0.93 2.01 -0.35; H 1.70 2.45 0.29; C 0.85 -1.36 1.34; H 1.94 -1.39 1.45; C 0.20 -2.06 0.28; H 0.78 -2.65 -0.44; C -1.18 -1.76 0.13; H -1.66 -2.11 -0.80; C -2.10 -1.64 1.33; H -3.02 -1.12 1.03; H -2.41 -2.65 1.65; C -1.40 -0.88 2.48; H -1.97 0.02 2.75; H -1.35 -1.50 3.39; C 0.00 -0.47 2.07; H 0.50 0.23 2.74; Br 3.65 -1.71 -1.08"}], "lowest_complexes_found": [{"what": "the reactants' complex", "enthalpy_over_the_free_reactants_at_298_K_kJ_mol": {"signs": "agree"}, "entropy_at_298_K_J_mol_K": -121.6, "parting": ["C–H 1.10 Å, order 0.95"], "forming": ["Br–H 3.05 Å, order 0.00"], "other_bonds_between_the_two": ["Rh–Br 2.63 Å, order 0.66"], "charge_on_the_first_reactants_atoms_e": 0.38, "spin_on_them": 0.84}]}], "rates": {"°C": [100, 200, 300, 400], "log10_rate_constant_cm3_per_molecule_and_s": {"ωB97M-V": [-14.0, -13.8, -13.6, -13.5], "PW6B95-D3(BJ)": [-10.9, -11.3, -11.6, -11.7], "PBE0-D3(BJ)": [-10.1, -10.4, -10.8, -11.1], "r²SCAN-D4": [-9.6, -9.6, -9.7, -10.0], "range": [4.4, 4.2, 3.9, 3.5]}, "ωB97M-V_log10_chance_per_collision": [-4.5, -4.3, -4.2, -4.1], "ωB97M-V_limited_at_300_°C_by": "a saddle", "ωB97M-V_tunnelling_factor_at_the_highest_saddle": [1.0, 1.0, 1.0, 1.0]}, "run_times": ["search over shapes, conformers and spins, with the learned potential OrbMol-v2, 2 runs (27 to 28 atoms): 133 to 198 s each on 16 vCPUs (AMD EPYC).", "ωB97X-D3(BJ) relaxations and vibrations, and single points in four functionals, in PySCF, 2 runs (27 to 28 atoms): 5,480 to 8,157 s each on 8 vCPUs (AMD EPYC, Intel Xeon).", "ωB97X-D3(BJ) relaxations and vibrations, and single points in four functionals, in PySCF, 2 runs (1 to 2 atoms): 7 to 10 s each on 4 vCPUs (AMD EPYC).", "search over shapes, conformers and spins, with the learned potential OrbMol-v2 (2 atoms): 14 s on 4 vCPUs (AMD EPYC).", "search for a reaction's path, with the learned potential OrbMol-v2, 2 runs (29 atoms): 1,642 to 2,134 s each on 16 vCPUs (AMD EPYC).", "ωB97X-D3(BJ) saddle search and vibrations, and single points in four functionals, in PySCF (29 atoms): 7,887 s on 16 vCPUs (AMD EPYC).", "ωB97X-D3(BJ) relaxation of a complex, its vibrations, and single points in four functionals, in PySCF (29 atoms): 7,012 s on 16 vCPUs (AMD EPYC)."]}